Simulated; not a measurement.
{"property": "ideal shear strength", "host": "RuSi", "host_structure": "B2", "load": "shear on (1 1 0) along [0 0 1]", "hydrostatic_pressure_GPa": 4, "series": ["The ideal strength of B2 RuSi in shear on (1 1 0) along [0 0 1], by pressure"], "definition": "The crystal's (1 1 0) planes, whose normal is z, are sheared evenly towards [0 0 1], which is x, with its atoms and the other five stresses relaxed. The pressure, which is negative in tension, is applied first and kept. Strains are from that state, and stresses are beyond it. The ideal strength is the first peak of the true stress against the engineering strain, along a path that keeps the cell's periodicity and the symmetry that the load leaves. It is an upper bound for a crystal with no defects, and real ones usually fail far below it.", "method": "r²SCAN, PBEsol and RPBE each relaxed the crystal and followed its own path, in VASP 6.6.1 (a patched build), in a cell of 2 atoms with 6,750 k-points and Methfessel–Paxton smearing of 0.2 eV. All values are from plane waves to 600 eV and the PAW datasets Ru_sv_GW and Si. Stresses were corrected for the basis's Pulay stress. An optimiser of ours relaxed whatever the load's symmetry leaves free, until what was left should change the stress by about 1% or 0.02 GPa, though a point, even the peak, can be some 6% high where the crystal is about to give way. The highest point was then nudged, within that symmetry, and relaxed again more tightly. A fall of under 2% or 0.12 GPa isn't counted as a peak. The peak is the highest calculated point, so its strain can be off by half a step, and its stress can be about 2% low. The runs had no spin, and at the highest stress a start from parallel moments found no lower state. r²SCAN's path was tested near its highest stress, and further back if it was unstable there. The test took the phonons by finite displacements (Phonopy), at the 16 wavevectors of a supercell of 32 atoms with 192 k-points, and long waves in every direction from the elastic constants under that stress. It misses instabilities at other wavevectors, and any that has healed by that strain. Wavevectors are in the conventional cell's reciprocal vectors. A long wave's stiffness isn't given where a phonon at Γ is imaginary. There is no spin–orbit coupling, zero-point motion or temperature.", "known_errors": "Values of this sort haven't been checked against measurements. In a sample of cases, a finer k-mesh with less smearing moved most peaks by under 1%, but several metals' by up to 7%. Where a curve pauses, the mesh can also decide whether that pause counts as the first peak, and so change the value severalfold. Single points in a second code, our DFT code, on the same structures gave most peak stresses within 2%, and all over 1 GPa within 6%. A metal's first slope is less certain than its peak. ", "peak_stress_GPa": {"r2SCAN": 18.6, "PBEsol": 18.6, "RPBE": 15.9}, "agreement": "The methods span 2.7 GPa, or 15% of their mean size.", "strain_at_the_peak_percent": {"r2SCAN": 28.0, "PBEsol": 28.0, "RPBE": 31.5}, "how_the_path_ends": {"r2SCAN, PBEsol and RPBE": "The stress passes through a smooth peak."}, "earlier_instability": "In r²SCAN the path becomes unstable at about 12.3% strain and 12.3 GPa, which is 66% of its highest stress, by a soft phonon at q = (0.5, 0.5, 0). Beyond that the crystal would leave this path. It may fail there, or turn into a less symmetric form that carries more, which wasn't followed.", "unstrained_crystal": {"space_group": "Pm-3m (221)", "conventional_cell_to_which_the_indices_refer": {"r2SCAN": {"a_ang": 2.9}, "PBEsol": {"a_ang": 2.897}, "RPBE": {"a_ang": 2.933}}, "structure_r2SCAN": {"cell_ang": [[0.0, 2.05, 2.05], [0.0, -2.05, 2.05], [2.9, 0.0, 0.0]], "atoms_ang": ["Ru 0.000 0.000 0.000", "Si 1.450 0.000 2.050"]}}, "path_r2SCAN": {"columns": ["strain_percent", "stress_GPa", "enthalpy_meV_per_atom", "volume_change_percent", "strain_along_z_percent", "the_Ru–Si_bond_that_stretches_most_ang"], "rows": ["0.0 | 0.0 | 0.0 | 0.0 | 0.0 | 2.511", "1.4 | 1.17 | 0.6 | 0.0 | 0.0 | 2.528", "3.5 | 3.15 | 4.0 | 0.1 | 0.0 | 2.554", "7.0 | 6.89 | 17.3 | 0.4 | 0.3 | 2.603", "10.5 | 10.6 | 40.5 | 0.9 | 1.0 | 2.66", "14.0 | 13.9 | 72.9 | 1.6 | 2.0 | 2.723", "17.5 | 16.4 | 112.7 | 2.3 | 3.2 | 2.79", "21.0 | 17.8 | 157.2 | 3.2 | 4.5 | 2.861", "24.5 | 18.4 | 203.7 | 4.2 | 5.9 | 2.933", "28.0 | 18.6 | 250.9 | 5.1 | 7.3 | 3.006", "31.5 | 18.5 | 297.8 | 6.2 | 8.6 | 3.078", "35.0 | 18.2 | 344.0 | 7.1 | 9.8 | 3.15"]}, "tests_of_stability_r2SCAN": {"columns": ["strain_percent", "lowest_phonon", "stiffness_of_the_softest_long_wave_GPa"], "rows": ["7.0 | 3.60 THz at q = (0.5, 0.5, 0) | 88.3", "10.5 | 2.15 THz at q = (0.5, 0.5, 0) | 79.9", "14.0 | 2.08i THz at q = (0.5, 0.5, 0) | –", "24.5 | 4.61i THz at q = (0.5, 0.5, 0) | –"]}, "path_PBEsol_strain_percent_and_stress_GPa": "0.0 0.0; 1.4 1.18; 3.5 3.2; 7.0 6.94; 10.5 10.6; 14.0 13.7; 17.5 16.1; 21.0 17.6; 24.5 18.4; 28.0 18.6; 31.5 18.6; 35.0 18.4; 38.5 18.2", "path_RPBE_strain_percent_and_stress_GPa": "0.0 0.0; 1.4 1.0; 3.5 2.68; 7.0 5.81; 10.5 8.95; 14.0 11.7; 17.5 13.7; 21.0 15.0; 24.5 15.6; 28.0 15.9; 31.5 15.9; 35.0 15.8; 38.5 15.7; 42.0 15.4", "at_the_highest_stress_r2SCAN": {"space_group": "C2/m (12)", "stresses_xx_yy_zz_yz_xz_xy_GPa_tension_positive": [0.0, -0.01, -0.01, 0.0, 18.6, 0.0], "bonds_in_the_cell_with_their_lengths_unstrained_and_here_ang": ["2 Ru–Si: 2.51 to 3.01", "2 Ru–Ru: 2.90 to 3.01", "2 Si–Si: 2.90 to 3.01", "1 Ru–Ru: 2.90 to 2.95", "1 Si–Si: 2.90 to 2.95", "4 Ru–Si: 2.51 to 2.47", "2 Ru–Si: 2.51 to 2.38"], "structure": {"cell_ang": [[0.574, 1.976, 2.2], [0.574, -1.976, 2.2], [2.948, 0.0, 0.0]], "atoms_ang": ["Ru 0.000 0.000 0.000", "Si 2.048 0.000 2.200"]}}, "run_times": ["r²SCAN relaxation of the crystal, in VASP, 2 runs (2 atoms): 52 to 210 s each on 16 vCPUs (AMD EPYC, Intel Xeon).", "r²SCAN relaxations along the path, in VASP, 2 runs (2 atoms): 1,109 to 1,278 s each on 16 vCPUs (AMD EPYC, Intel Xeon).", "r²SCAN single point at the peak, and a trial of moments, in VASP (2 atoms): 426 s on 16 vCPUs (Intel Xeon).", "r²SCAN phonons and stiffness of the unstrained crystal, in VASP (32 atoms): 1,200 s on 32 vCPUs (AMD EPYC).", "r²SCAN phonons and stiffness of the strained crystal, in VASP, 4 runs (32 atoms): 5,585 to 11,458 s each on 32 vCPUs (AMD EPYC).", "PBEsol relaxation of the crystal, in VASP (2 atoms): 31 s on 16 vCPUs (AMD EPYC).", "PBEsol relaxations along the path, in VASP (2 atoms): 692 s on 16 vCPUs (AMD EPYC).", "RPBE relaxation of the crystal, in VASP (2 atoms): 28 s on 16 vCPUs (AMD EPYC).", "RPBE relaxations along the path, in VASP (2 atoms): 1,040 s on 16 vCPUs (AMD EPYC)."]}